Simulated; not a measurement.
{"formula": "Ba20Ga5Ir7O44", "space_group": "Pm", "property": "a calculation that gave no result", "of": {"calculation": "a calculation of field gradients", "settings": {"element": "Ir", "spin_orbit": false}}, "method": {"name": "a calculation of field gradients, for the crystal as relaxed in r²SCAN", "program": "dft"}, "notes": ["The remaining notes are on the crystal's structure and ground state.", "The ground state's band edges weren't searched for again with spin–orbit coupling, so its gap with that may be too wide. The ground state's two gaps alone don't show whether spin–orbit coupling has inverted the bands.", "The magnetic orders were compared without spin–orbit coupling, which is strong on Ir, and can change which is lowest.", "r²SCAN can choose the wrong magnetic order, or give one to a crystal that really has none."], "caution": "The crystal's structure or ground state is in some doubt; see the notes after the results.", "structure": {"cell": {"a": 11.176, "b": 5.791, "c": 18.864, "beta": 90.23}, "sites": [["Ba", "1a", 0, 0, 0], ["Ba", "1a", 0.0658, 0, 0.7327], ["Ba", "1a", 0.1462, 0, 0.1969], ["Ba", "1a", 0.2253, 0, 0.5317], ["Ba", "1a", 0.3546, 0, 0.0321], ["Ba", "1a", 0.4335, 0, 0.6958], ["Ba", "1a", 0.5103, 0, 0.2467], ["Ba", "1a", 0.585, 0, 0.5011], ["Ba", "1a", 0.671, 0, 0.9223], ["Ba", "1a", 0.9073, 0, 0.4177], ["Ba", "1b", 0.0091, 0.5, 0.599], ["Ba", "1b", 0.0824, 0.5, 0.3414], ["Ba", "1b", 0.174, 0.5, 0.9221], ["Ba", "1b", 0.4088, 0.5, 0.4214], ["Ba", "1b", 0.4944, 0.5, 0.8427], ["Ba", "1b", 0.5707, 0.5, 0.096], ["Ba", "1b", 0.6497, 0.5, 0.6424], ["Ba", "1b", 0.7262, 0.5, 0.3088], ["Ba", "1b", 0.8575, 0.5, 0.8065], ["Ba", "1b", 0.9355, 0.5, 0.1442], ["Ga", "1a", 0.2761, 0, 0.3595], ["Ga", "1a", 0.3031, 0, 0.8587], ["Ga", "1a", 0.8439, 0, 0.5989], ["Ga", "1b", 0.7751, 0.5, 0.4818], ["Ga", "1b", 0.8066, 0.5, 0.9804], ["Ir", "1a", 0.7475, 0, 0.7362], ["Ir", "1a", 0.7485, 0, 0.1083], ["Ir", "1a", 0.827, 0, 0.2328], ["Ir", "1b", 0.2486, 0.5, 0.7306], ["Ir", "1b", 0.2546, 0.5, 0.1074], ["Ir", "1b", 0.3304, 0.5, 0.6071], ["Ir", "1b", 0.3334, 0.5, 0.2317], ["O", "1a", 0.006, 0, 0.5792], ["O", "1a", 0.129, 0, 0.3994], ["O", "1a", 0.1826, 0, 0.9216], ["O", "1a", 0.4052, 0, 0.4168], ["O", "1a", 0.4518, 0, 0.8982], ["O", "1a", 0.5882, 0, 0.0676], ["O", "1a", 0.6584, 0, 0.6466], ["O", "1a", 0.7277, 0, 0.3195], ["O", "1a", 0.8523, 0, 0.818], ["O", "1a", 0.9254, 0, 0.1407], ["O", "1b", 0.0823, 0.5, 0.7619], ["O", "1b", 0.1562, 0.5, 0.1995], ["O", "1b", 0.2302, 0.5, 0.5206], ["O", "1b", 0.3541, 0.5, 0.0204], ["O", "1b", 0.4273, 0.5, 0.701], ["O", "1b", 0.4944, 0.5, 0.2708], ["O", "1b", 0.6288, 0.5, 0.4392], ["O", "1b", 0.6784, 0.5, 0.9221], ["O", "1b", 0.9007, 0.5, 0.4213], ["O", "1b", 0.9525, 0.5, 0.9391], ["O", "2c", 0.1507, 0.2667, 0.07], ["O", "2c", 0.2158, 0.2684, 0.6532], ["O", "2c", 0.2836, 0.2601, 0.303], ["O", "2c", 0.2921, 0.2629, 0.8041], ["O", "2c", 0.3708, 0.2688, 0.1544], ["O", "2c", 0.4336, 0.2666, 0.5701], ["O", "2c", 0.6489, 0.2361, 0.773], ["O", "2c", 0.7109, 0.2307, 0.1856], ["O", "2c", 0.7856, 0.2437, 0.5393], ["O", "2c", 0.7984, 0.2397, 0.0366], ["O", "2c", 0.8529, 0.2251, 0.6865], ["O", "2c", 0.9306, 0.2334, 0.2705]], "relaxed_in": "r²SCAN", "starting_structure": "a guess, made by putting other elements into another crystal's structure, and relaxing or resizing it with learned potentials"}, "ground_state": {"method": "r²SCAN", "program": "dft", "energy_above_hull_meV_per_atom": 0, "magnetic_order": "antiferromagnetic"}, "notes_on_the_results": {"notes": ["It was stopped before it finished.", "The remaining notes are on the crystal's structure and ground state.", "Without a U, the gap in r²SCAN of a compound with moments on an open d shell can be several times too narrow."]}, "run_times": {"this_calculation": ["r²SCAN single point with electric field gradients, out of memory (152 atoms, 36 k-points, spin-polarised, 800 eV cutoff): 83 s on 32 vCPUs (Intel Xeon)."]}}